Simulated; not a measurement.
{"formula": "RaTeO3", "space_group": "P2_1/m", "property": "orbital make-up of the electronic states", "method": {"name": "r²SCAN, with Löwdin's projections of the states", "program": "our DFT code", "known_error": "In our tests on 61 crystals, our DFT code and VASP agreed within 0.05 eV on a centre and 1 point on a share nine times in ten, but another choice of orbitals often changes a share by 10 to 60% of itself, and typically moves a centre by 0.1 eV, or by 0.3 for an early metal's d and 0.7 for a metal's p."}, "notes": ["Our DFT code projects the states on free atoms' orbitals, made orthogonal by Löwdin's method, and our own script averages over energy, so counts and shares are approximate.", "A shell's centre is the mean energy of the middle 80% of its filled states, over all its element's atoms, and its marks are the means around their 10% and 90% points. Its count includes its share of the bonds, so a formally empty shell has one too.", "What a shell has below the lowest energy that is counted, as in the 2s bands of N, O and F, is left out, so its count can be short.", "Energies are from the valence-band top, and states are counted down to −12 eV, or −17 for Te 5s. A shell may have gaps between its marks, so its centre is a mean and needn't be a level. Weight in a distant band can pull a mark far out, and the centre too.", "The shares of the highest filled and the lowest empty state are means over any states that are degenerate with them. Those within 0.3 eV can differ, since a flatter band nearby can outweigh that state.", "The rest of the states lies in shells that aren't named, such as most elements' outer s, or in no orbital, as between the atoms. Most metals' empty p shells aren't projected on, so their neighbours' counts and shares take in part of that weight.", "The empty d shell of Ra is projected on for the shares, and not for the counts.", "The d shell of Ra is wide enough to take in part of the neighbours' states, so its weight in the filled states can be too high.", "These states are calculated without spin–orbit coupling, which would split Te 5p.", "The remaining notes are on the crystal's structure and ground state.", "Nearly all the compounds of Ra from which the hull is built are copies of like elements' compounds, so a missing competing phase is likelier than usual.", "The gap in r²SCAN is typically 20 to 30% too narrow, by our tests."], "structure": {"cell": {"a": 4.775, "b": 6.031, "c": 7.269, "beta": 106.75}, "sites": [["Ra", "2e", 0.1591, 0.25, 0.3066], ["Te", "2e", 0.4318, 0.25, 0.8487], ["O", "2e", 0.8359, 0.25, 0.8854], ["O", "4f", 0.3243, 0.0154, 0.6749]], "relaxed_in": "r²SCAN", "starting_structure": "a guess, made by putting other elements into another crystal's structure, with its cell estimated from like compounds, by learned potentials and a fit to DFT's volumes"}, "values": {"filled_shells": {"Te 5s": {"electrons_per_atom": 1.2, "centre_eV": -7.99, "lower_mark_eV": -9.7, "upper_mark_eV": -0.9}, "Te 5p": {"electrons_per_atom": 2.0, "centre_eV": -3.86, "lower_mark_eV": -5.7, "upper_mark_eV": -1.4}, "O 2p": {"electrons_per_atom": 5.1, "centre_eV": -2.0, "lower_mark_eV": -5.1, "upper_mark_eV": -0.7}}, "shares_within_0.3_eV_of_the_valence_band_top_percent": {"O 2p": 70, "Te 5p": 13, "Te 5s": 8, "Ra 6d": 4, "the rest": 4}, "shares_within_0.3_eV_of_the_conduction_band_bottom_percent": {"Te 5p": 46, "O 2p": 30, "Ra 6d": 8, "the rest": 16}, "shares_of_the_highest_filled_state_percent": {"O 2p": 73, "Te 5p": 12, "Te 5s": 8, "Ra 6d": 3, "the rest": 4}, "shares_of_the_lowest_empty_state_percent": {"Te 5p": 45, "O 2p": 31, "Ra 6d": 8, "the rest": 16}}, "ground_state": {"method": "r²SCAN", "program": "our DFT code", "energy_above_hull_meV_per_atom": 0, "magnetic_order": "none"}, "run_times": {"this_property": ["Our DFT code, r²SCAN single point with density of states, 2 runs (10 atoms, 96 k-points, 864-point k-mesh for the density of states): 15 to 32 s each on 16 vCPUs.", "Of these, the runs added for the analysis of the shells (methods run: r²SCAN) used 8.5 vCPU-minutes.", "Of these, the runs added for the analysis of the band edges (methods run: r²SCAN) used 4.0 vCPU-minutes.", "A calculation may also rest on runs that weren't added for it."]}}